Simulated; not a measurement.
{"material": "Fm-3m Xe(110) on Ibam SiSe₂(010)", "family": "junctions of semiconductors and insulators", "design": {"substrate": "SiSe2", "film": "Xe", "fit": 1}, "method": "One abrupt interface between two stoichiometric slabs in vacuum, at 0 K, with the film strained to the substrate. Indices are on the axes of each space group's standard setting. Each crystal was relaxed beforehand in r²SCAN+rVV10 in VASP. The learned potential PET-MAD ranked its faces and endings, and with D3 chose the arrangement, and but for magnetic metals and some other magnets set the film's thinning and inner displacements and each slab's far face, which DFT holds as they are. r²SCAN+rVV10 in our DFT code (PAW, 480 eV, dipole correction) relaxed up to 6 Å on each side of the interface, and the same atoms of each slab alone, for up to three pairs of endings. The values are those of the pair with the highest work of separation less the cost of its two cuts, which is the potential's less what the bare slabs gain in DFT. Band edges are those of the unstrained bulk crystals in HSE06, plus any spin–orbit shift from r²SCAN in VASP, lined up by the atoms' potentials in each slab's middle, and followed to the interface along any field there.", "check_against_measurements": {"summary": "The valence offsets were compared with published measurements on 103 pairs, whatever face was measured, and the conduction offsets on 40, many of them derived from measured gaps. They were 0.91 and 0.93 eV off (root mean square). Half of the valence offsets were within 0.38 eV, but 19 missed by over 1 eV, and the worst by 3.9 eV. Sorted afterwards, those with a face that is said to be made neutral by a partly filled plane, or with a warning of a field, did no better than predicting no change, and those with a gap of over 6 eV were about 1.2 eV off. The work and the dipole are unchecked. About a fifth of the library was added after this comparison: most of its magnets, ordered alloys and semimetals, every crystal of over 24 atoms, and those with Pr, Nd or a noble gas.", "properties": {"valence offset": {"bar": "missed, with a mean error in a change of 0.92 eV, against a bar of 0.35 and 1.76 for predicting no change", "least_change_taken_as_resolved": "0.95 eV"}, "conduction offset": {"bar": "missed, with a mean error in a change of 0.70 eV, against a bar of 0.35 and 1.42 for predicting no change", "least_change_taken_as_resolved": "0.95 eV"}}}, "known_limit": "Our DFT code often warns that a k-mesh, which is shifted off Γ, lacks the crystal's symmetry. For 107 bulk crystals with that warning, the HSE06 gaps were within 0.1 eV of VASP's. Its effect on the slabs is untested.", "warnings": ["Nothing tests how far the two crystals would react in time, or whether this interface could be grown. Other faces, endings or oxygen contents can give very different values."], "substrate": {"formula": "SiSe2", "space_group": "Ibam", "lattice_lengths_A": [6.008, 9.642, 5.851], "face": "(010)", "cells_in_the_ending": 1, "outer_planes_before_relaxing": "Se₂, Si₂ at 1.2 Å, Se₂ at 2.4 Å", "on_the_relaxed_bare_face": "each element's outermost atom lies at a depth of 0.0 Å for Se and 1.2 Å for Si", "hse06_gap_eV": 2.66, "r2scan_rvv10_gap_without_spin_orbit_coupling_eV": 2.04, "spin_orbit_coupling_included": true, "bare_ionisation_energy_eV": 6.22, "bare_electron_affinity_eV": 3.56}, "film": {"formula": "Xe", "space_group": "Fm-3m", "lattice_lengths_A": [6.121, 6.121, 6.121], "face": "(110)", "cells_in_the_ending": 1, "outer_planes_before_relaxing": "Xe, Xe at 2.2 Å", "note": "The lattice lengths are the unstrained crystal's, and the bare levels the strained film's.", "hse06_gap_eV": 6.97, "r2scan_rvv10_gap_without_spin_orbit_coupling_eV": 6.83, "spin_orbit_coupling_included": true, "bare_ionisation_energy_eV": 7.96, "bare_electron_affinity_eV": 0.99}, "fit": "4 cells of Xe(110) on 3 of SiSe₂(010), with [001] along [100], in 105.4 Å² and 108 atoms; the film is strained by +1.4% and −1.8% in the plane and +1.0% along its normal", "values": {"valence_offset_eV": -1.84, "conduction_offset_eV": 2.47, "work_of_separation_J_per_m2": 0.1, "shortest_distance_across_A": 3.88, "interface_dipole_eV": -0.1, "alignment": "straddling (type I), with the lower conduction edge in SiSe₂ and the higher valence edge in SiSe₂"}, "standard_errors": {}, "definitions": {"valence_offset_eV": "The film's valence edge less the substrate's.", "conduction_offset_eV": "The film's conduction edge less the substrate's.", "work_of_separation_J_per_m2": "The energy to part the interface into two relaxed slabs, with the film still strained.", "shortest_distance_across_A": "The shortest distance between an atom of the substrate and one of the film.", "interface_dipole_eV": "How far joining raises the film's levels against the substrate's, from where a common vacuum level puts them."}, "search": ["the learned potential PET-MAD, with D3's dispersion, relaxed 32 placings, and has a work of separation of 0.10 J/m² for this one", "SiSe₂ ends, before relaxing and in one cell of its face, in Se₂, Si₂ at 1.2 Å, Se₂ at 2.4 Å"], "other_endings": [], "bonding": "shortest distance across 3.88 Å (Xe–Se, the film's atom first); contacts within 1.17 times their covalent radii and 0.7 Å of both atoms' shortest: none", "structure": {"cell_A": [[0.0, 6.008, 0.0], [-17.552, 0.0, 0.0], [0.0, 0.0, 51.2]], "symbols": "Se Se Si Si Se Se Se Se Si Si Se Se Se Se Si Si Se Se Se Se Si Si Se Se Se Se Si Si Se Se Se Se Si Si Se Se Se Se Si Si Se Se Se Se Si Si Se Se Se Se Si Si Se Se Se Se Si Si Se Se Se Se Si Si Se Se Se Se Si Si Se Se Xe Xe Xe Xe Xe Xe Xe Xe Xe Xe Xe Xe Xe Xe Xe Xe Xe Xe Xe Xe Xe Xe Xe Xe Xe Xe Xe Xe Xe Xe Xe Xe Xe Xe Xe Xe", "substrate_atoms": 72, "positions_from_the_learned_potential_A": [[-11.7, 4.27, 6.53], [-8.78, 1.77, 6.52], [-7.31, 3.01, 7.75], [-10.24, 3.01, 7.75], [-11.7, 1.74, 8.95], [-8.78, 4.28, 8.96], [-8.78, 1.28, 11.41], [-11.7, 4.73, 11.41], [-10.24, 0.0, 12.61], [-7.31, 0.0, 12.61], [-8.78, 4.73, 13.8], [-11.7, 1.28, 13.8], [-11.7, 4.29, 16.23], [-8.78, 1.72, 16.23], [-7.31, 3.0, 17.43], [-10.24, 3.0, 17.43], [-11.7, 1.72, 18.63], [-8.78, 4.29, 18.63], [-8.77, 1.28, 21.08], [-11.69, 4.75, 21.07], [-10.23, 0.01, 22.29], [-7.31, 6.01, 22.27], [-8.77, 4.78, 23.52], [-11.71, 1.24, 23.52], [-5.85, 4.27, 6.53], [-2.93, 1.77, 6.52], [-1.46, 3.01, 7.75], [-4.39, 3.01, 7.75], [-5.85, 1.74, 8.95], [-2.93, 4.28, 8.96], [-2.93, 1.28, 11.41], [-5.85, 4.73, 11.41], [-4.39, 0.0, 12.61], [-1.46, 0.0, 12.61], [-2.93, 4.73, 13.8], [-5.85, 1.28, 13.8], [-5.85, 4.29, 16.23], [-2.93, 1.72, 16.23], [-1.46, 3.0, 17.43], [-4.39, 3.0, 17.43], [-5.85, 1.72, 18.63], [-2.93, 4.29, 18.63], [-2.91, 1.25, 21.09], [-5.85, 4.73, 21.07], [-4.38, 5.99, 22.28], [-1.46, 5.99, 22.3], [-2.93, 4.75, 23.52], [-5.85, 1.24, 23.5], [-0.0, 4.27, 6.53], [-14.63, 1.77, 6.52], [-13.17, 3.01, 7.75], [-16.09, 3.01, 7.75], [-0.0, 1.74, 8.95], [-14.63, 4.28, 8.96], [-14.63, 1.28, 11.41], [0.0, 4.73, 11.41], [-16.09, 0.0, 12.61], [-13.16, 0.0, 12.61], [-14.63, 4.73, 13.8], [0.0, 1.28, 13.8], [0.0, 4.29, 16.23], [-14.63, 1.72, 16.23], [-13.16, 3.0, 17.43], [-16.09, 3.0, 17.43], [0.0, 1.72, 18.63], [-14.63, 4.29, 18.63], [-14.63, 1.27, 21.07], [-17.55, 4.73, 21.08], [-16.08, 6.0, 22.27], [-13.16, 0.0, 22.27], [-14.62, 4.75, 23.49], [-17.54, 1.21, 23.53], [-14.21, 2.99, 44.68], [-16.4, 5.99, 42.36], [-14.22, 2.98, 40.16], [-16.39, 5.99, 37.88], [-14.2, 2.99, 35.69], [-16.39, 5.99, 33.51], [-14.2, 2.94, 31.24], [-16.4, 5.95, 29.01], [-14.2, 2.62, 26.69], [-1.04, 2.99, 44.68], [-3.24, 5.99, 42.36], [-1.05, 2.98, 40.16], [-3.23, 5.99, 37.88], [-1.03, 2.99, 35.69], [-3.23, 5.99, 33.51], [-1.04, 3.02, 31.27], [-3.23, 0.15, 28.97], [-1.05, 3.16, 26.78], [-5.43, 2.99, 44.68], [-7.62, 5.99, 42.36], [-5.44, 2.98, 40.16], [-7.61, 5.99, 37.88], [-5.42, 2.99, 35.69], [-7.61, 5.99, 33.51], [-5.42, 3.04, 31.25], [-7.62, 0.02, 29.01], [-5.42, 3.34, 26.71], [-9.82, 2.99, 44.68], [-12.01, 5.99, 42.36], [-9.83, 2.98, 40.16], [-12.0, 5.99, 37.88], [-9.81, 2.99, 35.69], [-12.0, 5.99, 33.51], [-9.81, 2.96, 31.26], [-12.01, 5.83, 28.96], [-9.81, 2.81, 26.77]], "relaxed_positions_A": [[-11.7, 4.27, 6.53], [-8.78, 1.77, 6.52], [-7.31, 3.01, 7.75], [-10.24, 3.01, 7.75], [-11.7, 1.74, 8.95], [-8.78, 4.28, 8.96], [-8.78, 1.28, 11.41], [-11.7, 4.73, 11.41], [-10.24, 0.0, 12.61], [-7.31, 0.0, 12.61], [-8.78, 4.73, 13.8], [-11.7, 1.28, 13.8], [-11.7, 4.29, 16.23], [-8.78, 1.72, 16.23], [-7.31, 3.0, 17.43], [-10.24, 3.0, 17.43], [-11.7, 1.72, 18.63], [-8.78, 4.29, 18.63], [-8.78, 1.28, 21.08], [-11.69, 4.74, 21.08], [-10.23, 0.01, 22.29], [-7.31, 6.0, 22.27], [-8.77, 4.78, 23.52], [-11.71, 1.24, 23.52], [-5.85, 4.27, 6.53], [-2.93, 1.77, 6.52], [-1.46, 3.01, 7.75], [-4.39, 3.01, 7.75], [-5.85, 1.74, 8.95], [-2.93, 4.28, 8.96], [-2.93, 1.28, 11.41], [-5.85, 4.73, 11.41], [-4.39, 0.0, 12.61], [-1.46, 0.0, 12.61], [-2.93, 4.73, 13.8], [-5.85, 1.28, 13.8], [-5.85, 4.29, 16.23], [-2.93, 1.72, 16.23], [-1.46, 3.0, 17.43], [-4.39, 3.0, 17.43], [-5.85, 1.72, 18.63], [-2.93, 4.29, 18.63], [-2.92, 1.26, 21.08], [-5.85, 4.72, 21.07], [-4.38, 5.99, 22.28], [-1.46, 5.99, 22.29], [-2.93, 4.76, 23.53], [-5.85, 1.23, 23.5], [-0.0, 4.27, 6.53], [-14.63, 1.77, 6.52], [-13.17, 3.01, 7.75], [-16.09, 3.01, 7.75], [-0.0, 1.74, 8.95], [-14.63, 4.28, 8.96], [-14.63, 1.28, 11.41], [0.0, 4.73, 11.41], [-16.09, 0.0, 12.61], [-13.16, 0.0, 12.61], [-14.63, 4.73, 13.8], [0.0, 1.28, 13.8], [0.0, 4.29, 16.23], [-14.63, 1.72, 16.23], [-13.16, 3.0, 17.43], [-16.09, 3.0, 17.43], [0.0, 1.72, 18.63], [-14.63, 4.29, 18.63], [-14.63, 1.28, 21.07], [-17.56, 4.72, 21.08], [-16.09, 6.0, 22.27], [-13.16, 0.0, 22.28], [-14.62, 4.76, 23.5], [-17.54, 1.22, 23.52], [-14.21, 2.99, 44.58], [-16.4, 5.99, 42.26], [-14.22, 2.98, 40.06], [-16.39, 5.99, 37.78], [-14.2, 2.99, 35.59], [-16.39, 5.99, 33.41], [-14.19, 2.94, 31.22], [-16.4, 5.95, 29.01], [-14.19, 2.63, 26.72], [-1.05, 2.99, 44.58], [-3.24, 5.99, 42.26], [-1.06, 2.98, 40.06], [-3.23, 5.99, 37.78], [-1.03, 2.99, 35.59], [-3.23, 5.99, 33.41], [-1.05, 3.03, 31.24], [-3.24, 0.13, 28.98], [-1.05, 3.16, 26.8], [-5.43, 2.99, 44.58], [-7.63, 5.99, 42.26], [-5.44, 2.98, 40.06], [-7.62, 5.99, 37.78], [-5.42, 2.99, 35.59], [-7.62, 5.99, 33.41], [-5.41, 3.03, 31.21], [-7.64, 0.03, 29.03], [-5.41, 3.33, 26.73], [-9.82, 2.99, 44.58], [-12.01, 5.99, 42.26], [-9.83, 2.98, 40.06], [-12.01, 5.99, 37.78], [-9.81, 2.99, 35.59], [-12.01, 5.99, 33.41], [-9.83, 2.97, 31.23], [-12.0, 5.84, 28.96], [-9.82, 2.83, 26.78]], "largest_force_eV_per_A": 0.027}, "run_times": ["structure search with the learned potential PET-MAD and D3 (108 atoms): 259 s on 16 vCPUs (AMD EPYC).", "r²SCAN+rVV10 potentials and edges of a bulk crystal in our DFT code, 2 runs (1 to 6 atoms): 4 to 6 s each on 16 vCPUs (AMD EPYC).", "HSE06 band edges of a bulk crystal in our DFT code, 2 runs (1 to 6 atoms): 6 to 11 s each on 16 vCPUs (AMD EPYC).", "r²SCAN+rVV10 relaxation of a slab in our DFT code, 3 runs (36 to 108 atoms): 42 to 403 s each on 16 vCPUs (AMD EPYC).", "r²SCAN+rVV10 single point of a slab in our DFT code, 3 runs (36 to 108 atoms): 22 to 168 s each on 16 vCPUs (AMD EPYC)."]}